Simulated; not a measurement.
{"reaction": "Ir(EtCp)(cod) + AlH3 → IrH(cod) + AlH2(EtCp)", "what": "Exchange of ligands in the gas: EtCp on Ir changes places with H on the Al of AlH3.", "abbreviations": {"EtCp": "ethylcyclopentadienyl, C7H9", "cod": "1,5-cyclooctadiene, C8H12"}, "about": "One reaction of two uncharged molecules in the gas. The first is a precursor for atomic layer or chemical vapour deposition, a fragment of one or the product of its earlier exchanges, and the other a co-reactant, etchant, by-product or radical that it may meet. Such reactions run where doses overlap, and are only analogues of those on a surface. The reaction was listed by rule, so the same pair may react faster in another way, and its molecules may never have been made. Each is taken as a monomer, though some, such as BH3 and many of Al's, dimerise. Formulas show which atoms are joined, and no multiple bonds.", "method": {"program": "PySCF 2.15.1, in Gaussian basis sets with density fitting. Elements beyond Kr have scalar-relativistic core potentials, and lighter ones no relativity.", "search": "The learned potential OrbMol-v2 searched each molecule's shapes, conformers and spins. It sought the path from random guesses with the bonds half made, and by drawing the free molecules together, and followed each saddle down on both sides. Isomers of one complex are taken to interconvert freely.", "structures": "The lowest few forms of each molecule and the lowest path's saddles were relaxed in ωB97X-D3(BJ), in def2-TZVP with def2-SVP on C and H. So were that path's intermediates, and the reactants' complex and the deepest one where the potential binds them by over 34 kJ/mol, in one whole spin. That functional also gave the harmonic vibrations (by finite differences), the dipoles, the Mayer bond orders and the Hirshfeld charges, whose free atoms are spherical, spin-restricted Hartree–Fock ones.", "energies": "Single points on those structures in def2-TZVPD, with no counterpoise correction. ωB97M-V is the main method, and each molecule has the spin that is lowest in it. Open shells are unrestricted, and so is a singlet saddle, pair's complex or molecule with a partly filled d shell, where ωB97X-D3(BJ) finds that lower. Those states were tested for stability only in that functional, from which the others start. The d⁰ molecules of Cr, Ru and Os were tested too, unless a doubt says otherwise, but are taken as open shells only where all four functionals prefer that by 8 kJ/mol or more, since exact exchange favours it. Other singlet molecules are restricted and untested. r²SCAN has no exact exchange, and usually puts barriers too low. Spin–orbit coupling is left out, but for the levels of free O, OH and halogen atoms, which are from separate first-order PBE0 runs in our DFT code.", "thermal_terms": "Ideal gases at 1 bar, of rigid rotors with unscaled harmonic vibrations, each in one conformer. The entropy of modes under about 100 cm⁻¹ is damped by Grimme's formula. All the methods share these terms.", "rates": "Transition-state theory from the free reactants over each saddle, with Eckart's tunnelling. That is in series with their meeting, as hard spheres 5 Å across, and with the products' parting, by detailed balance with such a meeting (or for a single product, with its falling apart at kT/h). They're forward rates, in the limit of high pressure, with any complex in a steady state. An error of 10 kJ/mol changes one eightfold at 300 °C. The shared entropies' error can be tenfold too, and isn't in the spread."}, "known_errors": ["Against measurements on small molecules, ωB97M-V missed three of our five marks. Its reaction enthalpies are off by 7 kJ/mol on average (8%) in 27 cases with no transition metal, which passed, and by 20 (24%) in 14 with one, which missed. Its 16 rates of abstraction are off threefold on average, which passed. Its 12 other rates are off twentyfold, and their changes between like cases by 106%, which missed. The worst are its only two of transition metals: Ti(NMe2)4 with NH3 is ten million times too slow, for no known reason, and Fe(CO)4 with H2, which changes spin, 20,000 times too fast. Its 20 activation energies are off by 7 kJ/mol (42%), which missed. In that order CCSD(T), which lacks that Ti case, is off by 6%, 16%, elevenfold, eightfold and 21%. Four more cases have no calculated rate. Nearly all the rates are of silanes and germanes, and none is of Mo, W, Ru, Rh or Ir, nor of an exchange between centres, a silylation, an addition to an oxo or a transfer of O.", "In 47 random cases with a rate, most of them small, a separate search from other random starts gave one over ten times higher in 1 (2%), by 300,000 times, and over ten times lower in 2.", "DFT refines only the potential's lowest saddle for a stage, unless that fails. "], "molecules": {"Ir(EtCp)(cod)": {"spin": "singlet", "reacting_bonds": ["Ir–C 2.21 Å, order 0.43; summed over that group's 5 donor atoms, 1.95"], "charges_e": ["Ir +0.19"], "dipole_D": 1.19, "symmetry_number": 1}, "AlH3": {"spin": "singlet", "reacting_bonds": ["Al–H 1.59 Å, order 0.95"], "charges_e": ["Al +0.49"], "dipole_D": 0.0, "symmetry_number": 6}, "IrH(cod)": {"spin": "singlet", "reacting_bonds": ["Ir–H 1.64 Å, order 0.91"], "charges_e": ["Ir +0.16"], "dipole_D": 2.11, "symmetry_number": 1}, "AlH2(EtCp)": {"spin": "singlet", "reacting_bonds": ["Al–C 2.22 Å, order 0.47; summed over that group's 5 donor atoms, 1.87"], "charges_e": ["Al +0.39"], "dipole_D": 2.02, "symmetry_number": 1}}, "reaction_enthalpy_at_298_K_kJ_mol": {"ωB97M-V": 154.9, "PW6B95-D3(BJ)": 137.4, "PBE0-D3(BJ)": 142.0, "r²SCAN-D4": 129.0, "range": "25.9 kJ/mol, 18% of their mean size", "signs": "agree"}, "of_which_zero_point_kJ_mol": 4.3, "reaction_entropy_at_298_K_J_mol_K": 56.6, "ωB97M-V_reaction_free_energy_at_1_bar_kJ_mol": {"100 °C": 133.3, "200 °C": 127.0, "300 °C": 120.5, "400 °C": 114.0}, "paths": [{"whole_spin": "singlet", "tries": 132, "path": "The lowest found. A lower one may exist.", "stages": [{"imaginary_mode_cm-1": "329i", "enthalpy_over_the_free_reactants_at_298_K_kJ_mol": {"ωB97M-V": 35.8, "PW6B95-D3(BJ)": 23.1, "PBE0-D3(BJ)": 22.6, "r²SCAN-D4": 16.1, "range": "19.7 kJ/mol, 81% of their mean size", "signs": "agree"}, "of_which_zero_point_kJ_mol": 6.6, "entropy_at_298_K_J_mol_K": -164.5, "parting": ["Ir–C 2.17 Å, order 0.44; summed over that group's 5 donor atoms, 1.59", "Al–H 1.60 Å, order 0.80"], "forming": ["Ir–H 2.32 Å, order 0.14", "Al–C 2.29 Å, order 0.34; summed over that group's 5 donor atoms, 0.42"], "other_bonds_between_the_two": ["Ir–Al 2.99 Å, order 0.19"], "charge_on_the_first_reactants_atoms_e": 0.25, "structure_Å": "Ir 0.00 0.00 0.00; C 1.93 -3.65 0.20; H 1.82 -4.72 -0.05; H 2.08 -3.10 -0.74; H 2.84 -3.53 0.80; C 0.70 -3.14 0.96; H 0.58 -3.73 1.89; H -0.21 -3.33 0.38; C 0.77 -1.68 1.34; C 1.79 -0.75 0.97; H 2.64 -0.93 0.31; C 1.49 0.49 1.66; H 2.07 1.40 1.60; C 0.49 0.21 2.66; H 0.12 0.92 3.39; C 0.04 -1.11 2.49; H -0.47 -1.70 3.24; C -0.04 -1.10 -1.78; H 0.40 -2.09 -1.62; C -1.37 -0.91 -1.30; H -1.83 -1.78 -0.80; C -2.38 0.05 -1.91; H -3.24 0.09 -1.23; H -2.75 -0.34 -2.88; C -1.79 1.46 -2.07; H -2.59 2.21 -1.95; H -1.39 1.62 -3.08; C -0.70 1.73 -1.03; H -0.94 2.52 -0.31; C 0.68 1.52 -1.28; H 1.39 2.17 -0.76; C 1.24 0.94 -2.57; H 2.30 0.71 -2.40; H 1.21 1.70 -3.38; C 0.51 -0.34 -3.00; H -0.31 -0.12 -3.69; H 1.20 -1.00 -3.55; Al -2.13 -0.53 2.04; H -2.01 0.66 0.97; H -2.71 -1.93 1.56; H -2.49 -0.02 3.51"}, {"no_saddle_in_DFT": "The potential has one between an intermediate with both the old and the new bonds and the products' complex. DFT converged no saddle from it.", "electronic_energy_of_the_potentials_saddle_over_the_free_reactants_kJ_mol": {"ωB97M-V": -66.6, "PW6B95-D3(BJ)": -82.9, "PBE0-D3(BJ)": -81.2, "r²SCAN-D4": -89.6, "range": "23.0 kJ/mol, 29% of their mean size", "signs": "agree"}}], "lowest_complexes_found": [{"what": "an intermediate with both the old and the new bonds", "enthalpy_over_the_free_reactants_at_298_K_kJ_mol": {"ωB97M-V": -63.3, "PW6B95-D3(BJ)": -60.3, "PBE0-D3(BJ)": -80.7, "r²SCAN-D4": -87.1, "range": "26.8 kJ/mol, 37% of their mean size", "signs": "agree"}, "entropy_at_298_K_J_mol_K": -167.5, "parting": ["Ir–C 2.25 Å, order 0.48; summed over that group's 5 donor atoms, 1.08", "Al–H 1.86 Å, order 0.36"], "forming": ["Ir–H 1.68 Å, order 0.59", "Al–C 1.97 Å, order 0.88; summed over that group's 5 donor atoms, 1.17"], "other_bonds_between_the_two": ["Ir–Al 2.43 Å, order 0.58", "Ir–H 1.74 Å, order 0.45"], "charge_on_the_first_reactants_atoms_e": -0.14}, {"what": "the reactants' complex", "enthalpy_over_the_free_reactants_at_298_K_kJ_mol": {"ωB97M-V": -66.1, "PW6B95-D3(BJ)": -73.2, "PBE0-D3(BJ)": -67.2, "r²SCAN-D4": -62.6, "range": "10.6 kJ/mol, 16% of their mean size", "signs": "agree"}, "entropy_at_298_K_J_mol_K": -166.5, "parting": ["Ir–C 2.19 Å, order 0.49; summed over that group's 5 donor atoms, 2.02", "Al–H 1.61 Å, order 0.95"], "forming": ["Ir–H 3.44 Å, order 0.00", "Al–C 2.84 Å, order 0.09"], "other_bonds_between_the_two": ["Ir–Al 2.75 Å, order 0.36"], "charge_on_the_first_reactants_atoms_e": 0.39}]}], "rates": {"°C": [100, 200, 300, 400], "log10_rate_constant_cm3_per_molecule_and_s": {"ωB97M-V": [-28.3, -23.6, -20.5, -18.4], "PW6B95-D3(BJ)": [-25.8, -21.7, -18.9, -17.1], "PBE0-D3(BJ)": [-26.5, -22.2, -19.3, -17.4], "r²SCAN-D4": [-24.7, -20.7, -18.2, -16.4], "range": [3.6, 2.9, 2.3, 2.0]}, "ωB97M-V_log10_chance_per_collision": [-18.9, -14.3, -11.2, -9.1], "ωB97M-V_limited_at_300_°C_by": "the products' parting, so this is only a ceiling, and the need to line up can make the real rate far lower", "ωB97M-V_tunnelling_factor_at_the_highest_saddle": [1.0, 1.0, 1.0, 1.0]}, "doubts": ["Some of these results are doubtful; see the notes after them."], "notes_on_the_results": {"doubts": ["A stage of the singlet path has no saddle in DFT, and its rate takes that stage to be no bottleneck."]}, "run_times": ["search over shapes, conformers and spins, with the learned potential OrbMol-v2 (37 atoms): 278 s on 16 vCPUs (AMD EPYC).", "ωB97X-D3(BJ) relaxations and vibrations, and single points in four functionals, in PySCF (37 atoms): 11,325 s on 16 vCPUs (AMD EPYC).", "search over shapes, conformers and spins, with the learned potential OrbMol-v2, 3 runs (4 to 22 atoms): 13 to 109 s each on 4 vCPUs (AMD EPYC, Intel Xeon).", "ωB97X-D3(BJ) relaxations and vibrations, and single points in four functionals, in PySCF (4 atoms): 15 s on 4 vCPUs (AMD EPYC).", "ωB97X-D3(BJ) relaxations and vibrations, and single points in four functionals, in PySCF, 2 runs (19 to 22 atoms): 908 to 1,686 s each on 8 vCPUs (AMD EPYC).", "search for a reaction's path, with the learned potential OrbMol-v2 (41 atoms): 4,210 s on 16 vCPUs (AMD EPYC).", "ωB97X-D3(BJ) saddle search and vibrations, and single points in four functionals, in PySCF (41 atoms): 9,189 s on 16 vCPUs (AMD EPYC).", "a saddle search in PySCF, with no result as it passed its time limit: 60,004 s on 16 vCPUs (AMD EPYC).", "ωB97X-D3(BJ) saddle search and vibrations, and single points in four functionals, in PySCF (41 atoms): 51,165 s on 32 vCPUs (AMD EPYC).", "ωB97X-D3(BJ) relaxation of a complex, its vibrations, and single points in four functionals, in PySCF, 2 runs (41 atoms): 10,815 to 16,908 s each on 16 vCPUs (AMD EPYC)."]}